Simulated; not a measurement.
{"subject": "Diffusion of the Si interstitial along the coincidence interface of tetragonal MoSi2(110) with β-Si3N4(0001)", "series": ["Interstitials diffusing along the coincidence interface of tetragonal MoSi2(110) with β-Si3N4(0001), in which the moving element changes", "Diffusion of the Si interstitial along interfaces of MoSi2 (C11b), in which the liner or cap changes"], "method": "Plane-wave PAW r²SCAN, at a cutoff of 510 eV, with no spin–orbit coupling, zero-point energy, tunnelling or entropy. The periodic cell has 110 sites and one defect, 7.8 Å from its images. Its size is fixed, as are the atoms at its second interface, 13.6 Å away through the MoSi2 and 12.1 Å on the other side. The perfect crystal's cell has 81 sites, and meshes that are about as dense. The perfect crystal's lowest form was also relaxed in r²SCAN in a cell of 432 sites. That changes its lowest energy by -0.67 eV in r²SCAN, -0.54 eV in PBEsol and -0.50 eV in RPBE, and the segregation energies count from there. The perfect crystal's barriers are still the smaller cell's. A learned potential proposed the defect's forms and the hops between them, some of several atoms at once, from 4.5 Å into the MoSi2, where heights are negative, to 1.0 Å beyond the interface. Any Si site of the Si3N4 in that zone counted as the wire's do. An optimiser of ours then relaxed on r²SCAN's forces the forms that might be lowest, and the forms and saddles of the lowest routes, aiming at 0.03 eV/Å, on 6 k-points and with a Gaussian smearing of 0.25 eV. Those runs had no spin. Each relaxed hop was traced from end to end, in steps that move no atom by more than about 1 Å, so a short one may have no points but its ends and its top. No frequencies were calculated. Each energy is a single point on 42 k-points, with a search for lower electronic states, extrapolated from a smearing of 0.15 eV. There the program solves a few k-points and interpolates to the rest, and the search's trials take a coarser mesh. The other methods are such single points on r²SCAN's deciding structures, on 42 k-points, scaled to their own volume of MoSi2: PBEsol (480 eV, lengths × 0.9978) and RPBE (480 eV, lengths × 1.0101). Lengths, charges and moments are r²SCAN's. A route is a chain of hops that carries the defect on without end, at least partly along the named direction, and its migration barrier is its highest point over that defect's lowest form. Forms with Si on the other element's site, beside an extra atom of that, were sought too, and a barrier counts from one if it's lowest. Hops to them weren't sought systematically, though any that turned up count, and that atom wasn't followed away. The clean interface has the crystal's composition, and a strongly bound defect may mean that a real one doesn't. Each migration barrier counts from the lowest state in its own cell, so where the interface binds the mover it can have a higher one than the crystal and still carry more.", "known_errors": "In random cases without a gap, a second search, twice as hard and on another potential, changed the easiest direction's value by 0.03 eV on average (2% of the mean value), and by over 0.1 eV in 4 of 32, and the other direction's by 0.02 eV on average (1% of the mean value), and by over 0.1 eV in 3 of 32. In tests, mostly of metals' grain boundaries, a new search in a cell of about twice the area changed the easiest direction's value by 0.15 eV on average (8% of the mean value), and by over 0.1 eV in 7 of 12, and the other direction's by 0.13 eV on average (6% of the mean value), and by over 0.1 eV in 3 of 11. One ordered boundary or interface at 0 K isn't a real one, which is more disordered and has many routes. In MoSi2 and WSi2 a defect's energy can converge slowly with the cell's size. So a weak binding's sign may differ at a lower coverage. ", "lab_check": "This sort missed its lab check, of activation energies along wires' interfaces. Differences between liners or caps were off by 0.39 eV, or 128% of their measured size. Real liners and caps are often amorphous, and ours are crystals.", "clean_interface": {"method": "r²SCAN", "surface_cells_of_wire_and_partner": [3, 1], "angle_between_their_shortest_lattice_vectors_deg": 29.9, "wire_strain_percent": 0, "partner_principal_strains_percent": [3.1, 2.8], "wire_thickness_A": 13.6, "partner_thickness_A": 12.1, "wire_atoms_in_a_full_layer": 9, "wire_atoms_added_at_the_interface": 0, "wires_outer_layers": [{"atoms": 9, "spacing_from_the_partners_first_layer_A": 2.05}], "pairs_across_the_interface": {"Mo-N": {"shortest_A": 2.8}, "Mo-Si": {"shortest_A": 2.46, "within_3.18_A": {"pairs_per_nm2": 5.6, "mean_A": 2.51}}, "Si-N": {"shortest_A": 1.77, "within_2.18_A": {"pairs_per_nm2": 7.5, "mean_A": 1.89}}, "Si-Si": {"shortest_A": 2.51, "within_2.66_A": {"pairs_per_nm2": 7.5, "mean_A": 2.57}}}, "work_of_parting_one_layer_within_the_wire_J_m2": 3.57, "found_by": "learned potentials' searches over translations and the number of the wire's formula units, with the lowest forms relaxed in r²SCAN. The orientation and termination were chosen, and the interface was kept sharp."}, "doubts": ["Some of these results are doubtful; see the notes after them."], "in_the_perfect_crystal": [{"defect": "the Si interstitial", "searched": {"PET-MAD": {"starts": 91, "forms": 2, "paths": 93}, "r²SCAN": {"forms": 1, "paths": 1, "further_tops_looked_at": 4}}, "forms": [{"form": "A", "atoms_between_sites": ["Si"], "Si_atom_farthest_off_a_site": {"neighbours_A": {"Si": [2.18, 2.18, 2.18, 2.18], "Mo": [2.52, 2.53, 2.53, 2.53]}, "next_atom_beyond_those_A": 3.62, "Voronoi_volume_A3": 10.6, "from_the_nearest_Si_site_A": 1.73}, "host_atoms_well_off_their_sites": 1, "over_the_lowest_form_eV": {"r²SCAN": 0.0}}], "main_hops": [{"hop": 1, "between_forms": ["A", "A"], "atoms_that_move_A": [["Si", 1.35], ["Si", 1.35]], "Si_at_the_top": {"neighbours_A": {"Si": [2.23, 2.23, 2.25, 2.33], "Mo": [2.41, 2.41, 2.52]}, "next_atom_beyond_those_A": 3.04, "Voronoi_volume_A3": 11.7}, "top_over_its_two_ends_eV": {"r²SCAN": [0.42, 0.42]}, "top_over_the_lowest_form_eV": {"r²SCAN": 0.42}}], "lowest_route_in_any_direction": {"hops_in_a_repeat": 1, "repeat_A": 3.2, "highest_hop": 1, "migration_barrier_eV": {"r²SCAN": 0.42, "PBEsol": 0.41, "RPBE": 0.38}}}], "at_the_interface": [{"defect": "the Si interstitial", "searched": {"PET-MAD": {"starts": 361, "forms": 33, "paths": 857}, "r²SCAN": {"forms": 12, "paths": 12, "further_tops_looked_at": 42}}, "forms": [{"form": "A", "atoms_between_sites": ["Si", "Si"], "Si_atom_farthest_off_a_site": {"height_A": 0.36, "neighbours_A": {"N": [1.72]}, "next_atom_beyond_those_A": 2.09, "Voronoi_volume_A3": 12.2, "from_the_nearest_Si_site_A": 1.92, "Bader_charge_e": 1.03}, "host_atoms_well_off_their_sites": 2, "over_the_lowest_form_eV": {"r²SCAN": 0.0}}, {"form": "B", "atoms_between_sites": ["Si"], "Si_atom_farthest_off_a_site": {"height_A": 0.3, "neighbours_A": {"N": [1.72]}, "next_atom_beyond_those_A": 2.22, "Voronoi_volume_A3": 12.3, "from_the_nearest_Si_site_A": 1.81, "Bader_charge_e": 1.03}, "host_atoms_well_off_their_sites": 1, "over_the_lowest_form_eV": {"r²SCAN": 0.04}}, {"form": "C", "atoms_between_sites": ["Si", "Si"], "Si_atom_farthest_off_a_site": {"height_A": 0.35, "neighbours_A": {"N": [1.73]}, "next_atom_beyond_those_A": 2.1, "Voronoi_volume_A3": 12.1, "from_the_nearest_Si_site_A": 1.48, "Bader_charge_e": 1.09}, "host_atoms_well_off_their_sites": 2, "over_the_lowest_form_eV": {"r²SCAN": 0.08}}, {"form": "D", "atoms_between_sites": ["Si"], "Si_atom_farthest_off_a_site": {"height_A": 0.15, "neighbours_A": {"N": [1.66]}, "next_atom_beyond_those_A": 2.26, "Voronoi_volume_A3": 13.6, "from_the_nearest_Si_site_A": 1.79, "Bader_charge_e": 0.78}, "host_atoms_well_off_their_sites": 1, "over_the_lowest_form_eV": {"r²SCAN": 0.46}}, {"form": "E", "atoms_between_sites": ["Si", "Si"], "Si_atom_farthest_off_a_site": {"height_A": -1.52, "neighbours_A": {"Si": [2.25, 2.42, 2.55, 2.6, 2.83], "Mo": [2.38, 2.42, 2.55, 2.75]}, "next_atom_beyond_those_A": 2.93, "Voronoi_volume_A3": 12.8, "from_the_nearest_Si_site_A": 1.18, "Bader_charge_e": -0.08}, "host_atoms_well_off_their_sites": 2, "over_the_lowest_form_eV": {"r²SCAN": 0.58}}, {"form": "F", "atoms_between_sites": ["Si", "Si", "Si"], "Si_atom_farthest_off_a_site": {"height_A": 0.05, "neighbours_A": {"N": [1.73]}, "next_atom_beyond_those_A": 2.24, "Voronoi_volume_A3": 12.7, "from_the_nearest_Si_site_A": 1.73, "moment_muB": 0.03}, "host_atoms_well_off_their_sites": 3, "over_the_lowest_form_eV": {"r²SCAN": 0.65}}, {"form": "G", "atoms_between_sites": ["N", "Si", "Si", "Si", "Si"], "Si_atom_farthest_off_a_site": {"height_A": 0.26, "neighbours_A": {"N": [1.69]}, "next_atom_beyond_those_A": 2.24, "Voronoi_volume_A3": 15.5, "from_the_nearest_Si_site_A": 1.71, "Bader_charge_e": 0.85}, "host_atoms_well_off_their_sites": 4, "over_the_lowest_form_eV": {"r²SCAN": 0.71}}, {"form": "H", "atoms_between_sites": ["Si", "Si", "Si", "Si", "Si", "Si"], "Si_atom_farthest_off_a_site": {"height_A": 0.26, "neighbours_A": {"N": [1.74]}, "next_atom_beyond_those_A": 2.3, "Voronoi_volume_A3": 14.4, "from_the_nearest_Si_site_A": 1.9, "Bader_charge_e": 0.69, "moment_muB": 0.02}, "host_atoms_well_off_their_sites": 6, "over_the_lowest_form_eV": {"r²SCAN": 0.74}}], "main_hops": [{"hop": 1, "between_forms": ["A", "E"], "atoms_that_move_A": [["Si", 2.33]], "Si_at_the_top": {"height_A": -0.24, "neighbours_A": {"N": [1.66]}, "next_atom_beyond_those_A": 2.3, "Voronoi_volume_A3": 13.5}, "top_over_its_two_ends_eV": {"r²SCAN": [0.99, 0.41]}, "top_over_the_lowest_form_eV": {"r²SCAN": 0.99}}, {"hop": 2, "between_forms": ["E", "D"], "atoms_that_move_A": [["Si", 2.36], ["Si", 0.99], ["Si", 0.85]], "Si_at_the_top": {"height_A": 0.32, "neighbours_A": {"N": [1.77]}, "next_atom_beyond_those_A": 2.25, "Voronoi_volume_A3": 13.2, "Bader_charge_e": 0.83}, "top_over_its_two_ends_eV": {"r²SCAN": [1.12, 1.25]}, "top_over_the_lowest_form_eV": {"r²SCAN": 1.7}}, {"hop": 3, "between_forms": ["A", "D"], "atoms_that_move_A": [["Si", 2.48], ["Si", 1.98], ["Si", 1.41], ["Si", 0.93]], "Si_at_the_top": {"height_A": -1.76, "neighbours_A": {"Si": [2.25, 2.33, 2.37, 2.39], "Mo": [2.35, 2.4, 2.56]}, "next_atom_beyond_those_A": 3.14, "Voronoi_volume_A3": 12.5, "Bader_charge_e": -0.26}, "top_over_its_two_ends_eV": {"r²SCAN": [1.78, 1.33]}, "top_over_the_lowest_form_eV": {"r²SCAN": 1.78}}], "lowest_route_along_[-111]": {"hops_in_a_repeat": 3, "repeat_A": {"[-111]": 6.76, "the normal to [-111]": 3.92}, "highest_hop": 3, "migration_barrier_eV": {"r²SCAN": 1.78, "PBEsol": 1.76, "RPBE": 1.69}}, "lowest_route_along_the_normal_to_[-111]": {"hops_in_a_repeat": 3, "repeat_A": {"[-111]": 6.76, "the normal to [-111]": 3.92}, "highest_hop": 3, "migration_barrier_eV": {"r²SCAN": 1.78, "PBEsol": 1.76, "RPBE": 1.69}}}], "result": {"in the perfect crystal": {"migration_barrier_eV": {"r²SCAN": 0.42, "PBEsol": 0.41, "RPBE": 0.38}}, "along [-111]": {"migration_barrier_eV": {"r²SCAN": 1.78, "PBEsol": 1.76, "RPBE": 1.69}}, "along the normal to [-111]": {"migration_barrier_eV": {"r²SCAN": 1.78, "PBEsol": 1.76, "RPBE": 1.69}}, "segregation_energy_eV_negative_if_bound": {"r²SCAN": -5.55, "PBEsol": -5.58, "RPBE": -5.2}, "easiest_top_over_the_lowest_state_in_the_perfect_crystal_eV": {"r²SCAN": -3.76, "PBEsol": -3.82, "RPBE": -3.51}, "easiest_direction_less_the_perfect_crystal_eV": {"r²SCAN": 1.37, "PBEsol": 1.35, "RPBE": 1.31}, "agreement": "The methods agree on the sign. In r²SCAN, PBEsol and RPBE the migration barrier is higher along the interface. They span 0.06 eV, or 4% of the largest.", "with_the_segregation_energy_counted": {"about": "That difference plus the segregation energy is the change in the activation energy of the flux that this defect carries, while it's dilute and in equilibrium with the perfect crystal. A strongly bound one soon fills its sites, and then gains less. Another defect may carry more.", "easiest_direction_less_the_perfect_crystal_eV": {"r²SCAN": -4.18, "PBEsol": -4.23, "RPBE": -3.89}, "agreement": "The methods agree on the sign. In r²SCAN, PBEsol and RPBE that flux has a lower activation energy along the interface. They span 0.34 eV, or 8% of the largest."}, "log10_rates": {"about": "The common logarithm of (kT/h) exp(−E/kT), per second, with that migration barrier as E. The prefactor is assumed, and entropies and correlation are left out, so it may be off by a few powers of ten. It's for a defect that is already there.", "at_100_C": {"easiest direction": {"r²SCAN": -11.2, "PBEsol": -10.9, "RPBE": -9.9, "spread": 1.3}, "perfect crystal": {"r²SCAN": 7.2, "PBEsol": 7.4, "RPBE": 7.8, "spread": 0.6}}, "at_400_C": {"easiest direction": {"r²SCAN": -0.2, "PBEsol": -0.0, "RPBE": 0.5, "spread": 0.7}, "perfect crystal": {"r²SCAN": 10.0, "PBEsol": 10.1, "RPBE": 10.3, "spread": 0.3}}}}, "structures": {"of": "the Si interstitial, at the interface, relaxed in r²SCAN", "cell_A": [[6.7653, 3.9183, 0.0], [-6.7868, 3.9183, 0.0], [-1.0811, -1.0037, 25.6823]], "interface_at_z_A": 12.84, "symbols": "Mo Mo Mo N N N N N N N N Si Si Si Si Si Si Si Si Si Si Si Si Mo Mo Mo Mo Mo Mo Mo Mo Mo Mo Mo Mo Mo Mo Mo N N N N N N N N N N N N N N N N N N N N N N N N Si Si Si Si Si Si Si Si Si Si Si Si Si Si Si Si Si Si Si Si Si Si Si Si Si Si Si Si Si Si Si Si Si Si Si Si Si Si Si Si Si Si Si Si Si Si Si Si Si", "lowest_form_A": [[5.3, 3.44, 0.5], [-3.77, 3.5, 0.37], [0.75, 3.45, 0.59], [2.17, 3.88, 22.61], [-4.62, 2.76, 22.4], [-0.24, 2.46, 22.42], [4.63, 2.5, 22.41], [-2.33, 3.89, 23.9], [-2.3, 1.15, 23.78], [0.05, 5.4, 23.95], [2.05, 1.28, 23.81], [0.76, 0.9, 0.51], [-2.58, 1.0, 25.52], [-1.41, 4.76, 0.24], [1.74, 1.27, 25.55], [3.09, 4.74, 0.55], [0.94, 5.97, 0.06], [1.09, 5.27, 22.54], [1.5, 2.25, 22.48], [3.91, 4.12, 22.48], [-1.15, 2.48, 23.9], [-1.73, 5.63, 23.9], [-4.08, 3.58, 23.82], [-0.32, 5.38, 2.67], [-2.58, 1.47, 2.7], [1.94, 1.45, 2.7], [0.85, 3.38, 4.92], [5.36, 3.38, 4.9], [-3.67, 3.39, 4.88], [2.03, 1.39, 7.12], [-0.25, 5.32, 7.09], [-2.5, 1.4, 7.12], [-3.58, 3.32, 9.32], [0.93, 3.33, 9.35], [5.44, 3.35, 9.34], [-2.5, 1.39, 11.61], [2.12, 1.25, 11.61], [-0.17, 5.28, 11.49], [2.07, 3.95, 13.79], [-4.77, 2.71, 14.2], [-0.22, 2.47, 13.95], [4.43, 2.64, 13.94], [-2.53, 3.86, 14.96], [-2.38, 1.09, 15.37], [-0.06, 5.33, 15.34], [1.89, 1.41, 15.41], [2.08, 3.93, 16.69], [-4.77, 2.86, 16.86], [-0.4, 2.5, 16.74], [-2.24, 6.37, 16.72], [-2.45, 3.9, 18.11], [-2.39, 1.01, 18.18], [0.04, 5.32, 18.2], [1.86, 1.43, 18.19], [2.12, 3.9, 19.63], [-4.69, 2.85, 19.62], [-0.37, 2.46, 19.59], [4.62, 2.46, 19.59], [-2.38, 3.89, 21.06], [-2.35, 1.02, 21.02], [0.09, 5.31, 21.08], [1.94, 1.4, 21.02], [-4.84, 2.78, 2.62], [-0.33, 0.14, 2.63], [-0.34, 2.75, 2.68], [-2.59, 4.07, 2.54], [4.2, 2.74, 2.64], [1.94, 4.06, 2.68], [3.11, 4.7, 4.88], [0.83, 5.99, 4.86], [0.87, 0.78, 4.87], [-1.41, 2.08, 4.91], [-1.41, 4.7, 4.84], [3.11, 2.08, 4.89], [4.28, 2.72, 7.14], [2.01, 4.0, 7.16], [-4.75, 2.71, 7.1], [-0.24, 0.09, 7.16], [-0.22, 2.7, 7.15], [-2.51, 4.01, 7.1], [-1.31, 4.66, 9.31], [3.18, 2.03, 9.44], [0.88, 5.92, 9.3], [1.94, 6.53, 11.35], [0.93, 0.74, 9.42], [-1.32, 2.02, 9.41], [-0.32, 2.67, 12.16], [-2.33, 4.08, 11.39], [4.49, 2.57, 12.14], [2.02, 3.86, 11.82], [-3.44, 3.17, 13.2], [-0.23, 0.05, 11.62], [0.85, 5.34, 13.83], [1.52, 2.19, 13.89], [3.85, 4.29, 13.89], [-1.32, 2.47, 15.25], [-1.79, 5.58, 15.21], [-4.32, 3.71, 15.46], [0.99, 5.33, 16.75], [1.36, 2.32, 16.78], [3.85, 4.09, 16.74], [-1.38, 2.47, 18.17], [-1.72, 5.52, 18.15], [-4.21, 3.73, 18.23], [1.06, 5.32, 19.63], [1.4, 2.29, 19.63], [3.89, 4.08, 19.62], [-1.32, 2.46, 21.05], [-1.66, 5.51, 21.03], [-4.14, 3.7, 21.03], [3.19, 4.62, 9.43]], "top_of_the_easiest_route_A": [[5.3, 3.44, 0.5], [-3.77, 3.5, 0.37], [0.75, 3.45, 0.59], [2.17, 3.88, 22.61], [-4.62, 2.76, 22.4], [-0.24, 2.46, 22.42], [4.63, 2.5, 22.41], [-2.33, 3.89, 23.9], [-2.3, 1.15, 23.78], [0.05, 5.4, 23.95], [2.05, 1.28, 23.81], [0.76, 0.9, 0.51], [-2.58, 1.0, 25.52], [-1.41, 4.76, 0.24], [1.74, 1.27, 25.55], [3.09, 4.74, 0.55], [0.94, 5.97, 0.06], [1.09, 5.27, 22.54], [1.5, 2.25, 22.48], [3.91, 4.12, 22.48], [-1.15, 2.48, 23.9], [-1.73, 5.63, 23.9], [-4.08, 3.58, 23.82], [-0.33, 5.38, 2.68], [-2.58, 1.48, 2.71], [1.94, 1.46, 2.7], [0.84, 3.4, 4.93], [5.35, 3.4, 4.92], [-3.68, 3.41, 4.91], [2.01, 1.42, 7.13], [-0.26, 5.35, 7.12], [-2.52, 1.42, 7.15], [-3.6, 3.37, 9.36], [0.9, 3.37, 9.37], [5.42, 3.37, 9.36], [-2.52, 1.34, 11.67], [2.02, 1.37, 11.6], [-0.2, 5.33, 11.55], [1.99, 3.96, 13.89], [-4.96, 2.76, 13.95], [-0.26, 2.47, 13.96], [4.4, 2.74, 14.06], [-2.54, 3.89, 14.84], [-2.48, 1.17, 15.44], [-0.12, 5.3, 15.38], [1.87, 1.4, 15.37], [2.05, 3.92, 16.71], [-4.77, 2.86, 16.73], [-0.41, 2.48, 16.73], [-2.27, 6.39, 16.76], [-2.45, 3.89, 18.07], [-2.41, 1.01, 18.2], [0.03, 5.33, 18.21], [1.84, 1.41, 18.17], [2.12, 3.89, 19.63], [-4.68, 2.85, 19.58], [-0.37, 2.45, 19.58], [4.61, 2.45, 19.61], [-2.38, 3.88, 21.05], [-2.35, 1.02, 21.03], [0.1, 5.31, 21.08], [1.93, 1.39, 21.02], [-4.84, 2.78, 2.63], [-0.34, 0.15, 2.63], [-0.34, 2.76, 2.69], [-2.6, 4.08, 2.55], [4.19, 2.75, 2.64], [1.94, 4.07, 2.68], [3.1, 4.72, 4.9], [0.82, 6.01, 4.88], [0.85, 0.79, 4.88], [-1.42, 2.1, 4.93], [-1.42, 4.71, 4.87], [3.1, 2.1, 4.9], [4.27, 2.74, 7.14], [1.99, 4.04, 7.18], [-4.76, 2.74, 7.15], [-0.26, 0.11, 7.18], [-0.25, 2.72, 7.17], [-2.54, 4.03, 7.14], [-1.24, 4.59, 9.25], [3.08, 2.14, 9.34], [0.92, 5.99, 9.43], [1.88, 6.67, 12.02], [0.91, 0.76, 9.41], [-1.38, 2.05, 9.48], [-0.43, 2.75, 12.16], [-2.51, 4.92, 11.08], [4.74, 2.88, 12.37], [1.98, 3.96, 11.86], [-2.86, 3.52, 12.96], [-0.18, 0.16, 11.55], [0.75, 5.28, 13.87], [1.46, 2.22, 13.88], [3.72, 4.37, 13.97], [-1.34, 2.47, 15.26], [-1.83, 5.62, 15.27], [-4.39, 3.68, 15.26], [0.97, 5.32, 16.75], [1.35, 2.29, 16.75], [3.81, 4.11, 16.78], [-1.39, 2.46, 18.17], [-1.73, 5.51, 18.17], [-4.22, 3.71, 18.14], [1.06, 5.31, 19.63], [1.4, 2.27, 19.61], [3.88, 4.07, 19.63], [-1.32, 2.46, 21.05], [-1.66, 5.5, 21.03], [-4.14, 3.68, 21.01], [3.16, 4.69, 9.49]]}, "notes_on_the_results": {"doubts": ["For the Si interstitial, at the interface: its highest hop along [-111] moves 4 atoms at once, by 6.8 Å in all, in a cell only 7.8 Å wide, so its barrier may depend on that width.", "For the Si interstitial, at the interface: its highest hop along the normal to [-111] moves 4 atoms at once, by 6.8 Å in all, in a cell only 7.8 Å wide, so its barrier may depend on that width."]}, "run_times": ["search for forms and paths on the learned potential PET-MAD (111 atoms): 7,633 s on 16 vCPUs (AMD EPYC).", "r²SCAN relaxations of forms, paths and saddles in the DFT code, 34 runs (82 to 111 atoms): 63 to 1,770 s each on 8 vCPUs (AMD EPYC, Intel Xeon).", "search for forms and paths on the learned potential PET-MAD, 16 runs (82 to 111 atoms): 3 to 2,310 s each on 8 vCPUs (AMD EPYC, Intel Xeon).", "r²SCAN single point, with a search for lower electronic states, in the DFT code, 15 runs (81 to 111 atoms): 231 to 796 s each on 8 vCPUs (AMD EPYC, Intel Xeon).", "r²SCAN single point, with a search for lower electronic states, in the DFT code, in which at least one calculation stopped for want of memory, 2 runs (111 atoms): 828 to 982 s each on 8 vCPUs (AMD EPYC).", "r²SCAN single point, with a search for lower electronic states, in the DFT code, 2 runs (111 atoms): 29 to 30 s each on one H200.", "PBEsol stresses of the perfect crystal, for its lattice, in the DFT code (3 atoms): 20 s on 16 vCPUs (AMD EPYC).", "PBEsol single point, with a search for lower electronic states, in the DFT code, 9 runs (81 to 111 atoms): 78 to 516 s each on 8 vCPUs (AMD EPYC, Intel Xeon).", "RPBE stresses of the perfect crystal, for its lattice, in the DFT code (3 atoms): 19 s on 16 vCPUs (AMD EPYC).", "RPBE single point, with a search for lower electronic states, in the DFT code, 9 runs (81 to 111 atoms): 99 to 698 s each on 8 vCPUs (AMD EPYC, Intel Xeon).", "r²SCAN relaxation (82 atoms): 74 s on 8 vCPUs (AMD EPYC).", "rev-vdW-DF2 stresses of the perfect crystal, for its lattice, in the DFT code (3 atoms): 36 s on 16 vCPUs (Intel Xeon).", "rev-vdW-DF2 single point, with a search for lower electronic states, in the DFT code, 2 runs (81 to 82 atoms): 112 to 113 s each on 8 vCPUs (AMD EPYC).", "r²SCAN relaxation (433 atoms): 16 s on one H100.", "r²SCAN single point, with a search for lower electronic states, in the DFT code, 2 runs (432 to 433 atoms): 57 to 69 s each on one H100.", "PBEsol single point, with a search for lower electronic states, in the DFT code, 2 runs (432 to 433 atoms): 20 to 35 s each on one H100.", "RPBE single point, with a search for lower electronic states, in the DFT code, 2 runs (432 to 433 atoms): 19 to 32 s each on one H100.", "rev-vdW-DF2 single point, with a search for lower electronic states, in the DFT code, 2 runs (432 to 433 atoms): 23 to 34 s each on one H100."]}